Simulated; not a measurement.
{"property": "local vibrational modes of a defect", "host": "α-quartz SiO₂", "formula": "SiO2", "defect": "B on a site of Si", "symbol": "B_Si", "charge": "-1", "space_group_of_the_host": "P3_221", "series": ["Local modes of an atom on a site of Si in α-quartz SiO₂", "Local modes of B_Si in α-quartz SiO₂, by charge", "Local modes of B_Si(-1) across hosts"], "method": "Every value is calculated by DFT, and not measured, in the plane-wave PAW program VASP 6.6.1, and is in the meta-GGA r²SCAN unless it's under another method's name. The cell has 72 sites, on the lattice of r²SCAN in our DFT code, with one mean-value k-point, a cutoff of 500 eV and the PAW files B_GW, O_GW_new and Si. Its charge has a uniform background, and its forces no correction for that. Each run began with a rough one in PBEsol, from neutral atoms, whose mismatch in charge can set off a BRMIX warning there. The form and spin that it starts from were the lowest at this charge in HSE06, in a search of many sites, shapes and spins in our DFT code, on an earlier build, in which this charge is stable for some Fermi levels. That leaves out states whose carrier spreads into the host's bands. Such a search misses a lower form in about 4% of cases. r²SCAN relaxed that start, and moved the light atom (B#1) by ±0.02 Å along three axes. The other force constants began as the perfect supercell's in r²SCAN, with guessed springs for new bonds. Those that a local mode needs were then calculated, by further moves along it, until at least 95% of it lay along calculated moves. That analysis is by our own code. To compare methods, the screened hybrid HSE06 and the GGAs PBEsol and RPBE were each set to relax the defect in that cell, and to move it there along the highest of those modes, up to three (only the highest of a degenerate set), allowing for a small change in their shape. All keep that one lattice. Each method's own would change its values. There is no dispersion term, spin–orbit coupling, temperature or zero-point expansion of the lattice.", "lab_check": "For modes of heavier atoms, r²SCAN passed a check against 45 measured lines in semiconductors, with none in an oxide. It found no mode for one. Its harmonic values of the rest were 2.0% off on average and 9% at worst, and its changes between defects in one host were 8% off, with the right sign in 269 of the 270 that were over 3%. HSE06 was about 2% off, and PBEsol and RPBE 3 to 4% too low. Over both H and heavier atoms, 45 isotope shifts were 4.6% off. Most of the measured lines were read in abstracts, reviews and tables, and no mode in a gap of the host's bands was among them.", "known_error": "In 95 defects in oxides, nitrides and other crystals with wide gaps, a cell of about twice this size changed local modes by 0.5% on average and 2.6% at most, but for one that relaxed otherwise. A 2×2×2 k-mesh changed those of about 120 defects by 0.2% on average and 3% at most. Harder PAW files at 950 eV changed 115 defects' modes by 0.5% on average and 7% at most. Moving every atom changed three defects' by at most 0.2%. A mode near a band's edge can count as local in one cell and not in another, and one can be missed if it's weakly localised, above all in a gap, or if it lies mostly on a displaced neighbour. Under 1,000 cm⁻¹ HSE06's values, which come from its forces, are now and then rough. ", "definitions": "A local mode here lies outside the perfect crystal's phonon bands (over 1% above their top, or in a gap and 2.5% clear of them), and has at least 30% of its kinetic energy on the light atoms and their neighbours. The defect's other atoms may have modes of their own, which are given apart, and only where they were calculated and lie over 2% above the bands. The point group is that of the atoms within about 3 Å of the defect, to 0.05 Å. Modes that it makes degenerate are given as one, at their mean, since the cell's shape and its k-points can split them, and can lower the point group too. Wavenumbers are harmonic unless they're called anharmonic, and are for each element's commonest isotope. Whether a mode shows in infrared absorption or Raman scattering isn't calculated. A light atom's force constants and own wavenumbers are with every other atom held, along its three principal axes, and aren't lines of a spectrum. Its quartiles are those of the wavenumbers among which its kinetic energy along that axis is shared once all atoms move. Inside the host's bands these are rough, since they rest mostly on the perfect crystal's force constants, and are no sharp lines. A small v is a vacancy.", "structure_in_r²SCAN": {"shape": "One B lies on a 4-fold site of Si, with 4 O at 1.47 to 1.48 Å.", "point_group": "C2", "atoms_Å": {"B#1": "0.000 0.000 0.000", "O#2": "-0.861 -1.061 -0.535", "O#3": "-0.862 1.062 0.533", "O#4": "0.857 -0.526 1.083", "O#5": "0.859 0.525 -1.081", "Si#6": "-1.000 -2.133 -1.688", "Si#7": "-1.001 2.136 1.684"}, "largest_force_left_eV/Å": 0.008}, "electrons_in_r²SCAN": {"net_spin_μB": 0, "least_gap_within_one_spin_at_the_k_point_eV": 6.16, "energies_of_other_net_spins_above_it_unrelaxed_eV": {"2 μB": 6.62}}, "top_of_the_host's_phonon_bands_in_r²SCAN": "1226 cm⁻¹, from the force constants of a perfect cell of 144 sites. Those lack the long-range field of the longest longitudinal optical waves, which may lie higher, or in a gap. Without that field a gap among the optical bands can also close, and a mode in it then isn't listed.", "local_modes": [{"r²SCAN_wavenumber_cm⁻¹": 905, "degeneracy": 1, "lies": "in the gap between the host's phonon bands, from 861 to 1062 cm⁻¹, but so near them that the longest longitudinal optical waves, which the cell lacks, may reach it", "shares_of_its_kinetic_energy": {"B#1": 0.66, "Si#6": 0.08, "Si#7": 0.07}, "moves_for_a_longest_of_1": {"B#1": "0.01 0.84 0.55", "O#2": "-0.05 -0.04 0.05", "O#3": "0.05 -0.04 0.05", "O#4": "-0.03 -0.09 -0.10", "O#5": "0.03 -0.09 -0.10", "Si#6": "-0.02 -0.15 -0.15", "Si#7": "0.02 -0.15 -0.14"}, "changes_of_bonds_with_those_moves": {"B#1–O#2": 0.85, "B#1–O#3": -0.83, "B#1–O#5": 0.16, "B#1–O#4": -0.17}, "direction_of_B#1's_move": "57° from the c axis", "isotopes_in_r²SCAN": [{"change": "¹⁰B in place of ¹¹B at B#1", "wavenumber_cm⁻¹": 934, "shift_cm⁻¹": 29.0}], "by_method_cm⁻¹": {"r²SCAN": 905, "HSE06": 925, "PBEsol": 898, "RPBE": 884}, "methods'_range_as_%_of_their_mean": 4.6}, {"r²SCAN_wavenumber_cm⁻¹": 889, "degeneracy": 1, "lies": "in the gap between the host's phonon bands, from 861 to 1062 cm⁻¹, but so near them that the longest longitudinal optical waves, which the cell lacks, may reach it", "shares_of_its_kinetic_energy": {"B#1": 0.66, "O#2": 0.04, "O#3": 0.04, "Si#7": 0.03, "Si#6": 0.03, "O#5": 0.02, "O#4": 0.02}, "moves_for_a_longest_of_1": {"B#1": "1.00 0.00 -0.02", "O#2": "-0.19 -0.02 0.05", "O#3": "-0.19 0.02 -0.05", "O#4": "-0.13 -0.05 -0.04", "O#5": "-0.14 0.06 0.04", "Si#6": "0.03 -0.08 -0.10", "Si#7": "0.03 0.09 0.10"}, "changes_of_bonds_with_those_moves": {"B#1–O#2": 0.69, "B#1–O#3": 0.7, "B#1–O#5": -0.69, "B#1–O#4": -0.65}, "direction_of_B#1's_move": "89° from the c axis", "isotopes_in_r²SCAN": [{"change": "¹⁰B in place of ¹¹B at B#1", "wavenumber_cm⁻¹": 918, "shift_cm⁻¹": 28.7}], "by_method_cm⁻¹": {"r²SCAN": 889, "HSE06": 912, "PBEsol": 884, "RPBE": 866}, "methods'_range_as_%_of_their_mean": 5.1}], "light_atoms_in_r²SCAN": [{"atom": "B#1", "neighbours_Å": {"O#2": 1.467, "O#3": 1.468, "O#5": 1.477, "O#4": 1.477}, "principal_axes": [{"axis": "0.00 0.91 0.41", "force_constant_eV/Å²": 29.6, "own_wavenumber_cm⁻¹": 856, "quartiles_cm⁻¹": [880, 910, 910]}, {"axis": "0.98 0.09 -0.20", "force_constant_eV/Å²": 27.0, "own_wavenumber_cm⁻¹": 817, "quartiles_cm⁻¹": [730, 890, 890]}, {"axis": "-0.22 0.40 -0.89", "force_constant_eV/Å²": 26.9, "own_wavenumber_cm⁻¹": 815, "quartiles_cm⁻¹": [800, 880, 880]}]}], "bonds_by_method_Å": {"mean from B#1 to O#2, O#3, O#5 and O#4": {"r²SCAN": 1.472, "HSE06": 1.466, "PBEsol": 1.474, "RPBE": 1.485}}, "host_crystal": {"primitive_cell_Å": ["4.9192 0.0000 0.0000", "-2.4596 4.2602 0.0000", "0.0000 0.0000 5.4160"], "supercell_matrices": {"72 sites": [[-1, -2, -1], [1, 2, -1], [2, 0, -1]]}}, "run_times": ["r²SCAN relaxation, force constants and local modes, in VASP, in the small cell (72 atoms): 2,114 s on 16 vCPUs (Intel Xeon).", "HSE06 relaxation and displacements, in VASP, in the small cell (72 atoms): 980 s on 16 vCPUs (Intel Xeon).", "PBEsol relaxation and displacements, in VASP, in the small cell (72 atoms): 217 s on 16 vCPUs (AMD EPYC).", "RPBE relaxation and displacements, in VASP, in the small cell (72 atoms): 228 s on 16 vCPUs (AMD EPYC).", "r²SCAN single point at another spin, in VASP, in the small cell (72 atoms): 105 s on 16 vCPUs (AMD EPYC)."]}